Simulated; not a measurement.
{"formula": "Ag3Te2", "space_group": "P4mm", "property": "orbital make-up of the electronic states", "method": {"name": "r²SCAN+rVV10, with Löwdin's projections of the states", "program": "our DFT code", "known_error": "In our tests on 61 crystals, our DFT code and VASP agreed within 0.05 eV on a centre and 1 point on a share nine times in ten, but another choice of orbitals often changes a share by 10 to 60% of itself, and typically moves a centre by 0.1 eV, or by 0.3 for an early metal's d and 0.7 for a metal's p."}, "notes": ["Our DFT code projects the states on free atoms' orbitals, made orthogonal by Löwdin's method, and our own script averages over energy, so counts and shares are approximate.", "A shell's centre is the mean energy of the middle 80% of its filled states, over all its element's atoms, and its marks are the means around their 10% and 90% points. Its count includes its share of the bonds, so a formally empty shell has one too.", "Energies are from the Fermi level, and states are counted down to −12 eV, or −17 for Te 5s and Te 5p. A shell may have gaps between its marks, so its centre is a mean and needn't be a level. Weight in a distant band can pull a mark far out, and the centre too.", "Densities of states are of both spins, and are converged to about 5%, except beside narrow peaks and in dips. Those at the Fermi level are averaged over about 0.1 eV, so beside a steep edge they take in its tail.", "The rest of the states lies in shells that aren't named, such as most elements' outer s, or in no orbital, as between the atoms. Most metals' empty p shells aren't projected on, so their neighbours' counts and shares take in part of that weight.", "These states are calculated without spin–orbit coupling, which would split Te 5p."], "structure": {"cell": {"a": 4.293, "c": 6.618}, "sites": [["Ag", "1a", 0, 0, 0], ["Ag", "2c", 0.5, 0, 0.3033], ["Te", "1a", 0, 0, 0.5741], ["Te", "1b", 0.5, 0.5, -0.0081]], "relaxed_in": "r²SCAN+rVV10", "starting_structure": "a guess, made by putting other elements into another crystal's structure, and relaxing or resizing it with learned potentials"}, "values": {"filled_shells": {"Ag 4d": {"electrons_per_atom": 9.9, "centre_eV": -4.55, "lower_mark_eV": -5.6, "upper_mark_eV": -3.2}, "Te 5s": {"electrons_per_atom": 1.9, "centre_eV": -11.32, "lower_mark_eV": -11.9, "upper_mark_eV": -6.7}, "Te 5p": {"electrons_per_atom": 4.6, "centre_eV": -2.73, "lower_mark_eV": -5.7, "upper_mark_eV": -0.5}}, "states_at_the_fermi_level_per_eV_per_atom": 0.43, "mean_states_per_eV_per_atom_in_ranges_from_the_fermi_level": {"−1.5 to 0 eV": 0.58, "−0.3 to 0 eV": 0.48, "0 to 0.3 eV": 0.55, "0 to 1.5 eV": 0.15}, "shares_at_the_fermi_level_percent": {"Te 5p": 78, "Ag 4d": 17, "Te 5s": 1, "the rest": 5}, "states_at_the_fermi_level_per_eV_per_atom_of_its_element": {"Ag 4d": 0.12, "Te 5s": 0.009, "Te 5p": 0.84}}, "ground_state": {"method": "r²SCAN+rVV10", "program": "our DFT code", "energy_above_hull_meV_per_atom": 40, "magnetic_order": "none"}, "notes_on_the_results": {"notes": ["Within 1.5 eV of the Fermi level the density of states, per eV and atom and averaged over about 0.1 eV, is highest (0.80) at −1.30 eV. It stays above half of that from −2.38 to +0.33 eV, which reaches beyond those 1.5 eV. Within 1.5 eV of the Fermi level it is lowest (0.011) at +0.60 eV."]}, "run_times": {"this_property": ["Our DFT code, r²SCAN+rVV10 single point with density of states (5 atoms, 384 k-points, 2,250-point k-mesh for the density of states): 78 s on 4 vCPUs (Intel Xeon)."]}}